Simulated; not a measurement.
{"subject": "Diffusion of Al's own atoms along the Σ5 (210)[001] symmetric tilt boundary of Al (fcc)", "series": ["Solutes and the host's own atoms diffusing along the Σ5 (210)[001] symmetric tilt boundary of Al (fcc), in which the moving element changes", "Diffusion of the host's own atoms along grain boundaries of Al (fcc), in which the boundary changes", "Diffusion of the host's own atoms along the Σ5 (210)[001] symmetric tilt boundary of metals, in which the host changes"], "method": "Plane-wave PAW r²SCAN, at a cutoff of 300 eV, with no spin–orbit coupling, zero-point energy, tunnelling or entropy. The periodic cell has 160 sites and one defect, 8.9 Å from its images. Its size is fixed, as are the atoms at its second boundary, 14.8 Å away. The perfect crystal's cell has 108 sites, and meshes that are about as dense. A learned potential proposed the defect's forms and the hops between them, some of several atoms at once, within about 4.5 Å of the boundary. An optimiser of ours then relaxed on r²SCAN's forces the forms that might be lowest, and the forms and saddles of the lowest routes, aiming at 0.03 eV/Å, on 4 k-points and with a Gaussian smearing of 0.25 eV. Those runs had no spin. Each relaxed hop was traced from end to end, in steps that move no atom by more than about 1 Å, so a short one may have no points but its ends and its top. No frequencies were calculated. Each energy is a single point on 21 k-points, with a search for lower electronic states, extrapolated from a smearing of 0.15 eV. There the program solves a few k-points and interpolates to the rest, and the search's trials take a coarser mesh. The other methods are such single points on r²SCAN's deciding structures, on 21 k-points, scaled to their own volume of Al: PBEsol (300 eV, lengths × 1.0048) and RPBE (300 eV, lengths × 1.0177). Lengths, charges and moments are r²SCAN's. A route is a chain of hops that carries the defect on without end, at least partly along the named direction, and its migration barrier is its highest point over that defect's lowest form. An activation energy adds the cost of forming that defect, with the host's atoms taken from or given to the perfect crystal.", "known_errors": "In random cases without a gap, a second search, twice as hard and on another potential, changed the easiest direction's value by 0.03 eV on average (2% of the mean value), and by over 0.1 eV in 4 of 32, and the other direction's by 0.02 eV on average (1% of the mean value), and by over 0.1 eV in 3 of 32. In tests, mostly of metals' grain boundaries, a new search in a cell of about twice the area changed the easiest direction's value by 0.15 eV on average (8% of the mean value), and by over 0.1 eV in 7 of 12, and the other direction's by 0.13 eV on average (6% of the mean value), and by over 0.1 eV in 3 of 11. One ordered boundary or interface at 0 K isn't a real one, which is more disordered and has many routes.", "lab_check": "This sort missed its lab check, of activation energies in metals. Differences between guests in one metal were off by 0.41 eV, or 148% of their measured size. Differences between metals' self-diffusion were off by 0.50 eV, or 54% of their measured size. Most guests' measurements are of the triple product, which includes segregation, and were compared with the route's top over the guest in the perfect crystal. The median of three of our higher-energy boundaries stood for a polycrystal. Each was taken in its easiest direction, though a real polycrystal needs the harder ones too.", "clean_boundary": {"method": "r²SCAN", "crystal": "fcc", "sigma": 5, "disorientation_deg": 36.87, "energy_J_m2": 0.65, "excess_volume_A": 0.49, "work_of_separation_J_m2": 1.67, "roomiest_hole_radius_A": 2.34, "roomiest_hole_radius_in_the_bulk_A": 2.0, "repeat_in_coincidence_cells": 1, "found_by": "A search of 1,592 trials on interatomic potentials, ranked by the learned PET-MAD, varied the grains' slide, the boundary's number of atoms and its repeat, at the crystal's composition. r²SCAN relaxed the lowest candidates, and this is the lowest of those that ended soundly, or the simplest that ties with it."}, "doubts": ["Some of these results are doubtful; see the notes after them."], "in_the_perfect_crystal": [{"defect": "the Al vacancy", "searched": {"PET-MAD": {"starts": 5, "forms": 1, "paths": 1}, "r²SCAN": {"forms": 1, "paths": 1}}, "forms": [{"form": "A", "emptiest_Al_site_before_it_was_emptied": {"neighbours_A": {"Al": [2.82, 2.82, 2.82, 2.82, 2.82, 2.82, 2.82, 2.82, 2.82, 2.82, 2.82, 2.82]}, "next_atom_beyond_those_A": 3.99, "Voronoi_volume_A3": 15.9}, "nearest_atom_to_that_site_now_A": 2.78, "over_the_lowest_form_eV": {"r²SCAN": 0.0}}], "formation_energy_eV": {"r²SCAN": 0.74, "PBEsol": 0.76, "RPBE": 0.65}, "main_hops": [{"hop": 1, "between_forms": ["A", "A"], "atoms_that_move_A": [["Al", 2.74]], "Al_at_the_top": {"neighbours_A": {"Al": [2.58, 2.59, 2.59, 2.59, 3.06, 3.06, 3.06, 3.06]}, "next_atom_beyond_those_A": 3.7, "Voronoi_volume_A3": 19.9}, "top_over_its_two_ends_eV": {"r²SCAN": [0.77, 0.77]}, "top_over_the_lowest_form_eV": {"r²SCAN": 0.77}}], "lowest_route_in_any_direction": {"hops_in_a_repeat": 1, "repeat_A": 2.83, "highest_hop": 1, "migration_barrier_eV": {"r²SCAN": 0.77, "PBEsol": 0.63, "RPBE": 0.6}}}, {"defect": "the Al interstitial", "searched": {"PET-MAD": {"starts": 32, "forms": 1, "paths": 62}, "r²SCAN": {"forms": 1, "paths": 1, "further_tops_looked_at": 1}}, "forms": [{"form": "A", "Al_atom_farthest_off_a_site": {"neighbours_A": {"Al": [2.35, 2.48, 2.49, 2.49, 2.49, 2.78, 2.93, 2.93, 2.94, 2.95]}, "next_atom_beyond_those_A": 4.03, "Voronoi_volume_A3": 14.0, "from_the_nearest_Al_site_A": 1.18}, "host_atoms_well_off_their_sites": 2, "over_the_lowest_form_eV": {"r²SCAN": 0.0}}], "formation_energy_eV": {"r²SCAN": 3.59, "PBEsol": 3.03, "RPBE": 2.84}, "main_hops": [{"hop": 1, "between_forms": ["A", "A"], "atoms_that_move_A": [["Al", 1.16], ["Al", 0.9], ["Al", 0.9]], "Al_at_the_top": {"neighbours_A": {"Al": [2.39, 2.39, 2.47, 2.47, 2.58, 2.58, 2.87, 2.88]}, "next_atom_beyond_those_A": 3.49, "Voronoi_volume_A3": 14.0}, "top_over_its_two_ends_eV": {"r²SCAN": [0.14, 0.14]}, "top_over_the_lowest_form_eV": {"r²SCAN": 0.14}}], "lowest_route_in_any_direction": {"hops_in_a_repeat": 2, "repeat_A": 3.99, "highest_hop": 1, "migration_barrier_eV": {"r²SCAN": 0.14, "PBEsol": 0.11, "RPBE": 0.11}}}], "at_the_boundary": [{"defect": "the Al vacancy", "searched": {"PET-MAD": {"starts": 25, "forms": 7, "paths": 27}, "r²SCAN": {"forms": 7, "paths": 1, "further_tops_looked_at": 1}}, "forms": [{"form": "A", "emptiest_Al_site_before_it_was_emptied": {"height_A": 1.27, "neighbours_A": {"Al": [2.54, 2.73, 2.73, 2.73, 2.76, 2.78, 2.78, 2.94, 2.99, 2.99]}, "next_atom_beyond_those_A": 3.86, "Voronoi_volume_A3": 16.9}, "nearest_atom_to_that_site_now_A": 2.12, "over_the_lowest_form_eV": {"r²SCAN": 0.0}}, {"form": "B", "emptiest_Al_site_before_it_was_emptied": {"height_A": 2.91, "neighbours_A": {"Al": [2.73, 2.73, 2.81, 2.82, 2.82, 2.83, 2.83, 2.84, 2.86, 2.86, 2.86, 3.05]}, "next_atom_beyond_those_A": 3.92, "Voronoi_volume_A3": 16.1}, "nearest_atom_to_that_site_now_A": 2.52, "over_the_lowest_form_eV": {"r²SCAN": 0.19}}, {"form": "C", "emptiest_Al_site_before_it_was_emptied": {"height_A": 1.97, "neighbours_A": {"Al": [2.76, 2.78, 2.78, 2.83, 2.83, 2.86, 2.87, 2.88, 2.88, 2.93, 2.93]}, "next_atom_beyond_those_A": 3.93, "Voronoi_volume_A3": 17.5}, "nearest_atom_to_that_site_now_A": 2.58, "over_the_lowest_form_eV": {"r²SCAN": 0.23}}, {"form": "D", "emptiest_Al_site_before_it_was_emptied": {"height_A": 3.84, "neighbours_A": {"Al": [2.73, 2.79, 2.8, 2.8, 2.81, 2.81, 2.81, 2.83, 2.86, 2.86, 2.88, 2.88]}, "next_atom_beyond_those_A": 3.96, "Voronoi_volume_A3": 15.9}, "nearest_atom_to_that_site_now_A": 2.6, "over_the_lowest_form_eV": {"r²SCAN": 0.25}}, {"form": "E", "emptiest_Al_site_before_it_was_emptied": {"height_A": 4.7, "neighbours_A": {"Al": [2.8, 2.8, 2.82, 2.82, 2.82, 2.82, 2.83, 2.83, 2.83, 2.83, 2.84, 2.87]}, "next_atom_beyond_those_A": 3.86, "Voronoi_volume_A3": 16.0}, "nearest_atom_to_that_site_now_A": 2.75, "over_the_lowest_form_eV": {"r²SCAN": 0.32}}, {"form": "F", "emptiest_Al_site_before_it_was_emptied": {"height_A": 0.0, "neighbours_A": {"Al": [2.93, 2.93, 2.93, 2.93, 2.94, 2.94, 2.99, 2.99, 2.99, 2.99, 3.05, 3.05]}, "next_atom_beyond_those_A": 3.99, "Voronoi_volume_A3": 19.2}, "nearest_atom_to_that_site_now_A": 2.95, "over_the_lowest_form_eV": {"r²SCAN": 0.36}}, {"form": "G", "emptiest_Al_site_before_it_was_emptied": {"height_A": 0.0, "neighbours_A": {"Al": [2.93, 2.93, 2.93, 2.93, 2.94, 2.94, 2.99, 2.99, 2.99, 2.99, 3.05, 3.05]}, "next_atom_beyond_those_A": 3.99, "Voronoi_volume_A3": 19.2}, "nearest_atom_to_that_site_now_A": 2.75, "host_atoms_well_off_their_sites": 1, "over_the_lowest_form_eV": {"r²SCAN": 1.28}}], "formation_energy_eV": {"r²SCAN": 0.44, "PBEsol": 0.43, "RPBE": 0.4}, "main_hops": [{"hop": 1, "between_forms": ["A", "A"], "atoms_that_move_A": [["Al", 2.67], ["Al", 2.65]], "Al_at_the_top": {"height_A": 1.24, "neighbours_A": {"Al": [2.62, 2.67, 2.69, 2.72, 2.73, 2.9, 2.94, 2.99]}, "next_atom_beyond_those_A": 3.41, "Voronoi_volume_A3": 18.5}, "top_over_its_two_ends_eV": {"r²SCAN": [0.37, 0.37]}, "top_over_the_lowest_form_eV": {"r²SCAN": 0.37}}], "lowest_route_along_[001]": {"hops_in_a_repeat": 1, "repeat_A": {"[001]": 2.0, "[1-20]": 4.47}, "highest_hop": 1, "migration_barrier_eV": {"r²SCAN": 0.37, "PBEsol": 0.27, "RPBE": 0.25}}, "lowest_route_along_[1-20]": {"hops_in_a_repeat": 1, "repeat_A": {"[001]": 2.0, "[1-20]": 4.47}, "highest_hop": 1, "migration_barrier_eV": {"r²SCAN": 0.37, "PBEsol": 0.27, "RPBE": 0.25}}}, {"defect": "the Al interstitial", "searched": {"PET-MAD": {"starts": 68, "forms": 12, "paths": 376}, "r²SCAN": {"forms": 7, "paths": 5, "further_tops_looked_at": 4}}, "forms": [{"form": "A", "Al_atom_farthest_off_a_site": {"height_A": 0.01, "neighbours_A": {"Al": [2.53, 2.54, 2.62, 2.62, 2.62, 2.62, 2.7, 2.86, 2.87, 3.25, 3.27]}, "next_atom_beyond_those_A": 3.95, "Voronoi_volume_A3": 14.7, "from_the_nearest_Al_site_A": 2.27}, "host_atoms_well_off_their_sites": 1, "over_the_lowest_form_eV": {"r²SCAN": 0.0}}, {"form": "B", "Al_atom_farthest_off_a_site": {"height_A": 0.04, "neighbours_A": {"Al": [2.52, 2.56, 2.6, 2.66, 2.68, 2.69, 2.69, 2.84, 2.91]}, "next_atom_beyond_those_A": 3.26, "Voronoi_volume_A3": 15.1, "from_the_nearest_Al_site_A": 2.24}, "host_atoms_well_off_their_sites": 2, "over_the_lowest_form_eV": {"r²SCAN": 0.36}}, {"form": "C", "Al_atom_farthest_off_a_site": {"height_A": 0.27, "neighbours_A": {"Al": [2.51, 2.56, 2.67, 2.68, 2.74, 2.81, 2.88, 2.88, 3.2, 3.21]}, "next_atom_beyond_those_A": 3.71, "Voronoi_volume_A3": 17.0, "from_the_nearest_Al_site_A": 1.96}, "host_atoms_well_off_their_sites": 2, "over_the_lowest_form_eV": {"r²SCAN": 0.37}}, {"form": "D", "Al_atom_farthest_off_a_site": {"height_A": 0.13, "neighbours_A": {"Al": [2.59, 2.63, 2.66, 2.68, 2.73, 2.86, 2.87, 2.97, 3.02]}, "next_atom_beyond_those_A": 3.47, "Voronoi_volume_A3": 17.5, "from_the_nearest_Al_site_A": 1.88}, "host_atoms_well_off_their_sites": 4, "over_the_lowest_form_eV": {"r²SCAN": 0.48}}, {"form": "E", "Al_atom_farthest_off_a_site": {"height_A": 0.02, "neighbours_A": {"Al": [2.53, 2.55, 2.61, 2.61, 2.65, 2.65]}, "next_atom_beyond_those_A": 3.54, "Voronoi_volume_A3": 18.2, "from_the_nearest_Al_site_A": 1.99}, "host_atoms_well_off_their_sites": 3, "over_the_lowest_form_eV": {"r²SCAN": 0.56}}, {"form": "F", "Al_atom_farthest_off_a_site": {"height_A": 0.09, "neighbours_A": {"Al": [2.54, 2.58, 2.63, 2.65, 2.65, 2.66, 2.67, 2.78, 2.91, 2.99]}, "next_atom_beyond_those_A": 3.4, "Voronoi_volume_A3": 14.8, "from_the_nearest_Al_site_A": 2.25}, "host_atoms_well_off_their_sites": 2, "over_the_lowest_form_eV": {"r²SCAN": 0.62}}, {"form": "G", "Al_atom_farthest_off_a_site": {"height_A": 0.03, "neighbours_A": {"Al": [2.52, 2.52, 2.62, 2.66, 2.66, 2.67, 2.67, 2.83, 2.84]}, "next_atom_beyond_those_A": 3.19, "Voronoi_volume_A3": 14.9, "from_the_nearest_Al_site_A": 2.24}, "host_atoms_well_off_their_sites": 3, "over_the_lowest_form_eV": {"r²SCAN": 0.65}}], "formation_energy_eV": {"r²SCAN": 0.32, "PBEsol": 0.22, "RPBE": 0.22}, "main_hops": [{"hop": 1, "between_forms": ["A", "A"], "atoms_that_move_A": [["Al", 2.37], ["Al", 2.37]], "Al_at_the_top": {"height_A": 0.54, "neighbours_A": {"Al": [2.52, 2.53, 2.66, 2.75, 2.81, 2.86, 2.89, 2.9]}, "next_atom_beyond_those_A": 3.28, "Voronoi_volume_A3": 17.3}, "top_over_its_two_ends_eV": {"r²SCAN": [0.38, 0.38]}, "top_over_the_lowest_form_eV": {"r²SCAN": 0.38}}, {"hop": 2, "between_forms": ["A", "A"], "atoms_that_move_A": [["Al", 2.74], ["Al", 2.48], ["Al", 2.28]], "Al_at_the_top": {"height_A": 2.04, "neighbours_A": {"Al": [2.56, 2.68, 2.68, 2.78, 2.91, 2.97, 3.0, 3.02, 3.06, 3.07, 3.18]}, "next_atom_beyond_those_A": 3.41, "Voronoi_volume_A3": 17.8}, "top_over_its_two_ends_eV": {"r²SCAN": [0.69, 0.69]}, "top_over_the_lowest_form_eV": {"r²SCAN": 0.69}}], "lowest_route_along_[001]": {"hops_in_a_repeat": 1, "repeat_A": {"[001]": 4.0, "[1-20]": 0.0}, "highest_hop": 1, "migration_barrier_eV": {"r²SCAN": 0.38, "PBEsol": 0.29, "RPBE": 0.27}}, "lowest_route_along_[1-20]": {"hops_in_a_repeat": 1, "repeat_A": {"[001]": 2.0, "[1-20]": 4.47}, "highest_hop": 2, "migration_barrier_eV": {"r²SCAN": 0.69, "PBEsol": 0.6, "RPBE": 0.55}}}], "result": {"in the perfect crystal": {"carried_in_r²SCAN_by": "the Al vacancy", "activation_energy_eV": {"r²SCAN": 1.52, "PBEsol": 1.39, "RPBE": 1.24}}, "along [001]": {"carried_in_r²SCAN_by": "the Al interstitial", "activation_energy_eV": {"r²SCAN": 0.7, "PBEsol": 0.51, "RPBE": 0.49}}, "along [1-20]": {"carried_in_r²SCAN_by": "the Al vacancy", "activation_energy_eV": {"r²SCAN": 0.8, "PBEsol": 0.7, "RPBE": 0.64}}, "easiest_direction_less_the_perfect_crystal_eV": {"r²SCAN": -0.81, "PBEsol": -0.88, "RPBE": -0.76}, "agreement": "The methods agree on the sign. In r²SCAN, PBEsol and RPBE the activation energy is lower along the boundary. They span 0.12 eV, or 14% of the largest.", "log10_rates": {"about": "The common logarithm of (kT/h) exp(−E/kT), per second, with that activation energy as E. The prefactor is assumed, and entropies and correlation are left out, so it may be off by a few powers of ten.", "at_100_C": {"easiest direction": {"r²SCAN": 3.4, "PBEsol": 6.0, "RPBE": 6.3, "spread": 2.9}, "perfect crystal": {"r²SCAN": -7.6, "PBEsol": -5.9, "RPBE": -3.9, "spread": 3.7}}, "at_400_C": {"easiest direction": {"r²SCAN": 7.9, "PBEsol": 9.3, "RPBE": 9.5, "spread": 1.6}, "perfect crystal": {"r²SCAN": 1.8, "PBEsol": 2.7, "RPBE": 3.9, "spread": 2.1}}}}, "structures": {"of": "the Al interstitial, at the boundary, relaxed in r²SCAN", "cell_A": [[9.9866, 4.4662, 0.0], [0.0, 8.9323, 0.0], [0.0, 0.0, 29.5646]], "boundary_at_z_A": 14.78, "symbols": "Al Al Al Al Al Al Al Al Al Al Al Al Al Al Al Al Al Al Al Al Al Al Al Al Al Al Al Al Al Al Al Al Al Al Al Al Al Al Al Al Al Al Al Al Al Al Al Al Al Al Al Al Al Al Al Al Al Al Al Al Al Al Al Al Al Al Al Al Al Al Al Al Al Al Al Al Al Al Al Al Al Al Al Al Al Al Al Al Al Al Al Al Al Al Al Al Al Al Al Al Al Al Al Al Al Al Al Al Al Al Al Al Al Al Al Al Al Al Al Al Al Al Al Al Al Al Al Al Al Al Al Al Al Al Al Al Al Al Al Al Al Al Al Al Al Al Al Al Al Al Al Al Al Al Al Al Al Al Al Al Al", "lowest_form_A": [[2.0, 0.94, 0.0], [2.0, 3.58, 1.27], [0.0, 1.78, 1.97], [0.0, 1.78, 27.6], [2.0, 3.58, 28.3], [4.0, 5.4, 0.0], [4.0, 8.05, 1.27], [2.0, 6.25, 1.97], [2.0, 6.25, 27.6], [4.0, 8.05, 28.3], [7.99, 5.4, 0.0], [7.99, 8.05, 1.27], [5.99, 6.25, 1.97], [5.99, 6.25, 27.6], [7.99, 8.05, 28.3], [5.99, 9.87, 0.0], [5.99, 12.52, 1.27], [4.0, 10.72, 1.97], [4.0, 10.72, 27.6], [5.99, 12.52, 28.3], [9.99, 9.87, 0.0], [9.99, 12.52, 1.27], [7.99, 10.72, 1.97], [7.99, 10.72, 27.6], [9.99, 12.52, 28.3], [2.0, 0.02, 2.89], [2.0, 2.67, 3.83], [-0.0, 0.9, 4.68], [0.0, 3.57, 5.58], [2.0, 1.78, 6.47], [0.0, -0.0, 7.34], [0.0, 2.66, 8.26], [2.0, 0.87, 9.15], [1.99, 3.54, 10.06], [0.0, 1.77, 10.92], [2.01, 2.64, 12.79], [0.01, 0.8, 13.5], [0.02, 3.3, 14.77], [0.0, 0.82, 16.08], [2.01, 2.66, 16.79], [0.0, 4.45, 17.65], [0.0, 1.8, 18.65], [1.99, 3.56, 19.51], [2.0, 0.89, 20.42], [0.0, 2.68, 21.31], [0.0, 0.0, 22.23], [2.0, 1.78, 23.1], [-0.0, 3.58, 23.99], [-0.0, 0.9, 24.89], [2.0, 2.67, 25.74], [2.0, 0.02, 26.67], [4.0, 4.49, 2.89], [4.0, 7.13, 3.83], [1.99, 5.36, 4.69], [2.0, 8.04, 5.58], [4.0, 6.24, 6.47], [2.0, 4.45, 7.37], [2.0, 7.13, 8.24], [4.0, 5.33, 9.14], [3.99, 8.0, 10.03], [2.02, 6.23, 10.89], [2.02, 8.9, 11.84], [4.01, 7.14, 12.78], [2.16, 5.28, 13.48], [2.06, 8.0, 14.79], [2.17, 5.31, 16.1], [4.01, 7.16, 16.81], [2.02, 8.92, 17.74], [2.02, 6.25, 18.68], [3.98, 8.02, 19.54], [4.0, 5.34, 20.43], [2.0, 7.14, 21.33], [2.0, 4.46, 22.2], [4.0, 6.25, 23.1], [2.0, 8.04, 23.99], [2.0, 5.36, 24.88], [4.0, 7.13, 25.74], [3.99, 4.49, 26.67], [7.99, 4.49, 2.89], [7.99, 7.13, 3.83], [5.99, 5.36, 4.68], [5.99, 8.04, 5.58], [7.99, 6.24, 6.47], [6.0, 4.45, 7.36], [5.99, 7.13, 8.26], [7.99, 5.34, 9.15], [8.0, 8.01, 10.06], [6.0, 6.24, 10.9], [5.96, 8.88, 11.8], [7.99, 7.1, 12.8], [5.98, 5.33, 13.51], [5.98, 7.96, 14.79], [5.97, 5.35, 16.07], [7.99, 7.13, 16.78], [5.96, 8.9, 17.78], [6.0, 6.26, 18.67], [8.0, 8.03, 19.51], [7.99, 5.36, 20.42], [6.0, 7.14, 21.31], [6.0, 4.46, 22.21], [7.99, 6.25, 23.1], [5.99, 8.04, 23.99], [5.99, 5.36, 24.88], [7.99, 7.13, 25.74], [7.99, 4.48, 26.67], [5.99, 8.95, 2.89], [5.99, 11.6, 3.83], [3.99, 9.82, 4.68], [3.99, 12.51, 5.58], [5.99, 10.7, 6.47], [3.99, 8.92, 7.36], [4.0, 11.6, 8.26], [5.99, 9.79, 9.14], [6.01, 12.47, 10.03], [4.0, 10.7, 10.9], [4.04, 13.34, 11.8], [5.98, 11.61, 12.78], [4.02, 9.8, 13.5], [4.02, 12.43, 14.79], [4.01, 9.82, 16.07], [5.98, 11.63, 16.81], [4.04, 13.37, 17.78], [4.0, 10.72, 18.67], [6.01, 12.49, 19.54], [5.99, 9.81, 20.43], [4.0, 11.61, 21.31], [3.99, 8.93, 22.21], [5.99, 10.71, 23.1], [3.99, 12.51, 23.99], [3.99, 9.83, 24.88], [5.99, 11.6, 25.74], [5.99, 8.95, 26.67], [9.99, 8.95, 2.89], [9.98, 11.6, 3.83], [7.99, 9.82, 4.69], [7.99, 12.51, 5.58], [9.99, 10.7, 6.48], [8.0, 8.92, 7.37], [7.99, 11.59, 8.24], [9.99, 9.79, 9.16], [9.99, 12.5, 9.97], [7.98, 10.7, 10.9], [7.97, 13.37, 11.84], [9.99, 10.46, 14.79], [7.84, 9.75, 13.48], [7.95, 12.47, 14.8], [7.82, 9.78, 16.1], [9.99, 11.67, 17.02], [7.98, 13.39, 17.74], [7.98, 10.72, 18.68], [9.99, 12.52, 19.6], [9.99, 9.81, 20.41], [7.99, 11.61, 21.33], [7.99, 8.93, 22.2], [9.99, 10.71, 23.1], [7.99, 12.51, 24.0], [7.99, 9.83, 24.88], [9.99, 11.6, 25.73], [9.99, 8.95, 26.67], [-0.0, 4.43, 11.92], [0.0, 7.18, 12.54]], "top_of_the_easiest_route_A": [[2.0, 0.94, 0.0], [2.0, 3.58, 1.27], [0.0, 1.78, 1.97], [0.0, 1.78, 27.6], [2.0, 3.58, 28.3], [4.0, 5.4, 0.0], [4.0, 8.05, 1.27], [2.0, 6.25, 1.97], [2.0, 6.25, 27.6], [4.0, 8.05, 28.3], [7.99, 5.4, 0.0], [7.99, 8.05, 1.27], [5.99, 6.25, 1.97], [5.99, 6.25, 27.6], [7.99, 8.05, 28.3], [5.99, 9.87, 0.0], [5.99, 12.52, 1.27], [4.0, 10.72, 1.97], [4.0, 10.72, 27.6], [5.99, 12.52, 28.3], [9.99, 9.87, 0.0], [9.99, 12.52, 1.27], [7.99, 10.72, 1.97], [7.99, 10.72, 27.6], [9.99, 12.52, 28.3], [2.0, 0.04, 2.89], [1.99, 2.71, 3.84], [-0.0, 0.95, 4.68], [-0.0, 3.64, 5.58], [2.0, 1.86, 6.48], [0.01, 0.09, 7.35], [0.01, 2.79, 8.27], [2.0, 1.02, 9.15], [2.01, 3.7, 10.1], [0.02, 1.94, 10.92], [1.98, 2.94, 12.95], [-0.02, 1.01, 13.51], [-0.06, 3.26, 15.01], [-0.02, 0.67, 16.09], [2.01, 2.38, 16.87], [-0.05, 4.24, 17.82], [-0.01, 1.61, 18.69], [2.0, 3.4, 19.55], [2.0, 0.74, 20.43], [0.0, 2.55, 21.33], [0.0, -0.11, 22.21], [2.0, 1.69, 23.1], [0.0, 3.5, 24.0], [0.0, 0.84, 24.88], [2.0, 2.62, 25.74], [2.0, -0.0, 26.67], [3.99, 4.51, 2.89], [3.99, 7.17, 3.83], [2.0, 5.41, 4.69], [2.0, 8.11, 5.58], [3.99, 6.32, 6.48], [2.0, 4.55, 7.38], [2.0, 7.24, 8.27], [3.99, 5.46, 9.17], [3.99, 8.18, 9.98], [1.99, 6.39, 10.98], [2.0, 9.11, 11.85], [4.05, 7.38, 12.56], [3.61, 5.82, 14.5], [2.0, 8.15, 14.68], [2.01, 4.93, 16.3], [3.97, 6.97, 16.9], [2.0, 8.71, 17.74], [1.99, 6.09, 18.72], [4.0, 7.88, 19.56], [4.0, 5.21, 20.45], [2.0, 7.02, 21.34], [2.0, 4.36, 22.22], [4.0, 6.16, 23.11], [2.0, 7.97, 24.0], [2.0, 5.3, 24.89], [4.0, 7.09, 25.74], [3.99, 4.46, 26.67], [7.99, 4.51, 2.89], [7.99, 7.17, 3.83], [5.99, 5.42, 4.69], [5.99, 8.11, 5.57], [7.99, 6.33, 6.47], [5.99, 4.55, 7.37], [5.99, 7.24, 8.25], [8.0, 5.47, 9.13], [7.99, 8.15, 10.04], [6.01, 6.39, 10.88], [6.02, 9.06, 11.82], [8.02, 7.3, 12.78], [6.12, 5.47, 13.49], [6.03, 7.99, 14.79], [5.95, 5.18, 16.06], [7.94, 6.96, 16.81], [6.01, 8.75, 17.73], [6.0, 6.09, 18.67], [7.97, 7.87, 19.55], [7.99, 5.21, 20.43], [5.99, 7.02, 21.33], [6.0, 4.35, 22.22], [7.99, 6.16, 23.1], [5.99, 7.97, 24.0], [5.99, 5.3, 24.89], [7.99, 7.09, 25.74], [7.99, 4.46, 26.67], [5.99, 8.97, 2.89], [5.99, 11.64, 3.83], [3.99, 9.88, 4.68], [3.99, 12.58, 5.58], [5.99, 10.79, 6.47], [3.99, 9.03, 7.35], [3.99, 11.72, 8.27], [5.98, 9.93, 9.14], [5.98, 12.62, 10.06], [3.98, 10.87, 10.94], [3.98, 13.54, 11.93], [5.99, 11.74, 12.79], [4.02, 9.91, 13.51], [4.06, 12.17, 14.98], [4.02, 9.6, 16.09], [6.03, 11.43, 16.82], [4.06, 13.17, 17.84], [4.02, 10.54, 18.69], [6.02, 12.34, 19.55], [6.01, 9.68, 20.43], [4.0, 11.48, 21.33], [4.0, 8.82, 22.22], [6.0, 10.62, 23.1], [3.99, 12.44, 24.0], [4.0, 9.77, 24.89], [5.99, 11.55, 25.74], [5.99, 8.93, 26.67], [9.99, 8.98, 2.89], [9.98, 11.64, 3.84], [7.99, 9.88, 4.69], [7.99, 12.58, 5.57], [9.99, 10.79, 6.48], [7.99, 9.02, 7.37], [7.99, 11.71, 8.25], [10.0, 9.93, 9.15], [10.0, 12.64, 9.98], [7.97, 10.86, 10.88], [7.98, 13.54, 11.78], [10.72, 10.15, 14.25], [7.98, 9.96, 13.5], [7.96, 12.46, 14.8], [8.03, 9.65, 16.06], [10.05, 11.4, 16.77], [7.99, 13.2, 17.73], [8.01, 10.57, 18.66], [9.99, 12.34, 19.53], [9.98, 9.67, 20.45], [8.0, 11.48, 21.33], [7.99, 8.82, 22.22], [9.99, 10.62, 23.11], [7.99, 12.44, 24.0], [7.99, 9.77, 24.89], [9.99, 11.55, 25.74], [9.98, 8.93, 26.67], [-0.0, 4.61, 11.83], [-0.07, 7.4, 12.59]]}, "notes_on_the_results": {"doubts": ["For the Al interstitial, at the boundary: its highest hop along [1-20] moves 3 atoms at once, by 7.5 Å in all, in a cell only 8.9 Å wide, so its barrier may depend on that width."]}, "run_times": ["search for forms and paths on the learned potential PET-MAD, 2 runs (159 to 161 atoms): 562 to 4,921 s each on 16 vCPUs (AMD EPYC).", "r²SCAN relaxations of forms, paths and saddles in the DFT code, 18 runs (107 to 161 atoms): 49 to 1,239 s each on 8 vCPUs (AMD EPYC, Intel Xeon).", "search for forms and paths on the learned potential PET-MAD, 11 runs (107 to 161 atoms): 2 to 695 s each on 8 vCPUs (AMD EPYC, Intel Xeon).", "r²SCAN single point, with a search for lower electronic states, in the DFT code, 18 runs (159 to 161 atoms): 14 to 24 s each on one H200.", "PBEsol stresses of the perfect crystal, for its lattice, in the DFT code (1 atoms): 4 s on 16 vCPUs (AMD EPYC).", "PBEsol single point, with a search for lower electronic states, in the DFT code, 5 runs (159 to 161 atoms): 13 to 17 s each on one H200.", "RPBE stresses of the perfect crystal, for its lattice, in the DFT code (1 atoms): 4 s on 16 vCPUs (AMD EPYC).", "RPBE single point, with a search for lower electronic states, in the DFT code, 5 runs (159 to 161 atoms): 13 to 22 s each on one H200.", "PBEsol single point, with a search for lower electronic states, in the DFT code (160 atoms): 111 s on 16 vCPUs (AMD EPYC).", "RPBE single point, with a search for lower electronic states, in the DFT code (160 atoms): 113 s on 16 vCPUs (AMD EPYC).", "r²SCAN single point, with a search for lower electronic states, in the DFT code, 5 runs (107 to 109 atoms): 74 to 95 s each on 8 vCPUs (AMD EPYC).", "PBEsol single point, with a search for lower electronic states, in the DFT code, 5 runs (107 to 109 atoms): 36 to 44 s each on 8 vCPUs (AMD EPYC).", "RPBE single point, with a search for lower electronic states, in the DFT code, 5 runs (107 to 109 atoms): 38 to 50 s each on 8 vCPUs (AMD EPYC)."]}